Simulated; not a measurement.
{"material": "P6/mmm YbSi₂(10-11) on P-4m2 AlInP₂(100) [zincblende (110)]", "family": "metals on semiconductors and insulators", "design": {"substrate": "AlInP2", "film": "YbSi2", "fit": 1}, "method": "One abrupt interface between two stoichiometric slabs in vacuum, at 0 K, with the film strained to the substrate. Indices are on the axes of each space group's standard setting. Each crystal was relaxed beforehand in r²SCAN+rVV10 in VASP. The learned potential PET-MAD ranked its faces and endings, and with D3 chose the arrangement, and but for magnetic metals and some other magnets set the film's thinning and inner displacements and each slab's far face, which DFT holds as they are. r²SCAN+rVV10 in our DFT code (PAW, 480 eV, dipole correction) relaxed up to 6 Å on each side of the interface, and the same atoms of each slab alone, for up to three pairs of endings. The values are those of the pair with the highest work of separation less the cost of its two cuts, which is the potential's less what the bare slabs gain in DFT. Band edges are those of the unstrained bulk crystals in HSE06, plus any spin–orbit shift from r²SCAN in VASP, lined up by the atoms' potentials in each slab's middle, and followed to the interface along any field there.", "check_against_measurements": {"summary": "The barriers were compared with published measurements on 249 pairs, whatever face was measured and with a pair's two barriers related by its measured gap, and were 0.45 eV off for electrons and 0.53 for holes (root mean square), with the largest misses on wide gaps. Their differences between two substrates under one metal beat predicting none, though for electrons only narrowly without the gaps of over 5 eV, but those between two metals on one substrate didn't: they were 0.44 eV off against 0.38, though 70% of those measured at 0.2 eV or more had the right sign. The works were compared with those of 62 pairs, mostly from liquid drops on ceramics or glass and then raised by 28% (the median by which the solid metals' calculated surface energies exceed their liquids' measured surface tensions), and were 0.76 J/m² too high on average, most of all on nitrides, SiC and diamond, and their differences were worse than predicting none (1.04 against 0.54 J/m²). The dipole is unchecked. Where two metals' barriers were calculated to differ by 0.65 eV or more, the measured difference was typically a third of that, so a ranking of metals is the calculation's, and may not hold in real contacts. The 25 electron barriers that were calculated at 0.6 eV or less, with 1.5 eV or more for holes, were 0.5 eV too low on average. About a fifth of the library was added after this comparison: most of its magnets, ordered alloys and semimetals, every crystal of over 24 atoms, and those with Pr, Nd or a noble gas. Eleven electron barriers with those metals, seven of them Cr's, were then 0.77 eV off, or 0.43 without Cr on BN, which was 2.2 eV too low. Three more were stopped unfinished.", "properties": {"electron barrier": {"bar": "missed, with an error in a change of substrate of 0.63 eV, against a bar of 0.40 and 1.31 for predicting no change", "least_change_taken_as_resolved": "0.65 eV"}, "hole barrier": {"bar": "missed, with an error in a change of substrate of 0.80 eV, against a bar of 0.40 and 1.71 for predicting no change", "least_change_taken_as_resolved": "0.8 eV"}}, "failed": {"a barrier's change between two metals on one substrate": "an error of 0.44 eV, against a bar of 0.40 and 0.38 for predicting no change", "work of separation": "an error in a change of 1.04 J/m², against a bar of 0.45 and 0.54 for predicting no change"}}, "warnings": ["Under this face, AlInP₂'s ordered cell has planes with unlike shares of In and Al, where a random alloy's are alike. So its bare levels and the values belong to this ordering and ending, and needn't be the alloy's.", "AlInP₂ is a small ordered cell, which stands for a crystal whose mixed atoms are usually disordered. Its gap and band edges may differ from a random one's by a few tenths of an eV.", "Nothing tests how far the two crystals would react in time, or whether this interface could be grown. Other faces, endings or oxygen contents can give very different values."], "caution": "Some of these results are doubtful; see the notes after them.", "substrate": {"formula": "AlInP2", "space_group": "P-4m2", "lattice_lengths_A": [4.0, 4.0, 5.688], "face": "(100)", "cells_in_the_ending": 1, "outer_planes_before_relaxing": "AlP, InP at 2.0 Å", "on_the_relaxed_bare_face": "each element's outermost atom lies at a depth of 0.0 Å for P, 0.7 Å for Al and 2.1 Å for In", "hse06_gap_eV": 2.19, "r2scan_rvv10_gap_without_spin_orbit_coupling_eV": 1.84, "spin_orbit_coupling_included": true, "bare_ionisation_energy_eV": 5.96, "bare_electron_affinity_eV": 3.77}, "film": {"formula": "YbSi2", "space_group": "P6/mmm", "lattice_lengths_A": [3.996, 3.996, 4.191], "face": "(10-11)", "cells_in_the_ending": 1, "outer_planes_before_relaxing": "Si, Yb at 0.4 Å, Si at 0.9 Å, Si at 2.7 Å", "on_the_relaxed_bare_face": "each element's outermost atom lies at a depth of 0.0 Å for Si and 0.4 Å for Yb", "note": "The lattice lengths are the unstrained crystal's, and the bare levels the strained film's.", "bare_work_function_eV": 4.16}, "fit": "2 cells of YbSi₂(10-11) on 2 of AlInP₂(100), with [1-210] along [010], in 45.5 Å² and 70 atoms; the film is strained by +4.7% and +0.1% in the plane and −0.7% along its normal", "values": {"electron_barrier_eV": 1.31, "hole_barrier_eV": 0.88, "work_of_separation_J_per_m2": 1.36, "shortest_distance_across_A": 2.59, "interface_dipole_eV": -0.92}, "standard_errors": {"work_of_separation_J_per_m2": 0.04, "electron_barrier_eV": 0.01, "hole_barrier_eV": 0.01, "interface_dipole_eV": 0.08, "shortest_distance_across_A": 0.08}, "definitions": {"electron_barrier_eV": "The substrate's conduction edge less the Fermi level.", "hole_barrier_eV": "The Fermi level less the substrate's valence edge.", "work_of_separation_J_per_m2": "The energy to part the interface into two relaxed slabs, with the film still strained.", "shortest_distance_across_A": "The shortest distance between an atom of the substrate and one of the film.", "interface_dipole_eV": "How far joining raises the film's levels against the substrate's, from where a common vacuum level puts them.", "standard_errors": "Rough allowances for tied endings, a field in a slab, charge in r²SCAN's bands or a semimetal's gap on the k-mesh. They aren't statistical, and leave out the method's own error."}, "search": ["the learned potential PET-MAD, with D3's dispersion, relaxed 32 placings of 2 pairs of endings, and has a work of separation of 1.18 J/m² for this one", "AlInP₂ ends, before relaxing and in one cell of its face, in AlP, InP at 2.0 Å", "YbSi₂ ends, before relaxing and in one cell of its face, in Si, Yb at 0.4 Å, Si at 0.9 Å, Si at 2.7 Å", "AlInP₂'s indices are on its ordered cell's axes, and its (100) is the (110) face of its parent zincblende", "the potential has no spin, and was given Ca in place of Yb"], "other_endings": ["in the same DFT with AlInP₂ ending in InP, AlP at 2.0 Å, which ranks 0.09 J/m² behind: electron barrier 1.33 eV, hole barrier 0.86 eV, dipole −0.76 eV and work of separation 1.27 J/m², with a bare ionisation energy of 5.78 eV for AlInP₂ and Si–In nearest across (its joined cell's furthest atom, of P, moved 0.22 Å)", "another pair of endings ties with the first, in this ranking or in the potential's alone, so its values could have come first"], "bonding": "shortest distance across 2.59 Å (Si–Al, the film's atom first); contacts within 1.17 times their covalent radii and 0.7 Å of both atoms' shortest: Si–Al 4.4 per nm² at 2.59 Å, Yb–P 4.4 per nm² at 2.82 Å", "structure": {"cell_A": [[4.0, 0.0, 0.0], [0.0, 11.376, 0.0], [0.0, 0.0, 46.08]], "symbols": "In P Al P In P Al P In P Al P In P Al P In P Al P In P Al P In P Al P In P Al P In P Al P In P Al P Si Yb Si Si Yb Si Si Yb Si Si Yb Si Si Yb Si Si Yb Si Si Yb Si Si Yb Si Si Yb Si Si Yb Si", "substrate_atoms": 40, "positions_from_the_learned_potential_A": [[3.99, 10.95, 7.61], [1.99, 3.94, 7.03], [2.0, 2.82, 9.12], [4.0, 1.53, 9.16], [0.0, 11.36, 11.21], [2.0, 4.11, 11.16], [2.0, 2.84, 13.17], [0.0, 1.55, 13.17], [0.0, 0.0, 15.17], [2.0, 4.14, 15.17], [2.0, 2.84, 17.17], [0.0, 1.55, 17.17], [0.0, 0.0, 19.17], [2.0, 4.14, 19.17], [2.02, 2.83, 21.16], [0.03, 1.54, 21.18], [3.98, 0.02, 23.21], [1.99, 4.15, 23.13], [1.68, 2.81, 25.05], [3.71, 1.47, 25.25], [3.99, 5.27, 7.61], [1.99, 9.63, 7.03], [2.0, 8.51, 9.12], [4.0, 7.22, 9.16], [0.0, 5.67, 11.21], [2.0, 9.79, 11.16], [2.0, 8.53, 13.17], [0.0, 7.24, 13.17], [0.0, 5.69, 15.17], [2.0, 9.83, 15.17], [2.0, 8.53, 17.17], [0.0, 7.24, 17.17], [0.0, 5.69, 19.17], [2.0, 9.83, 19.17], [1.97, 8.52, 21.16], [3.97, 7.23, 21.18], [0.02, 5.71, 23.21], [2.0, 9.84, 23.13], [2.3, 8.5, 25.06], [0.28, 7.16, 25.26], [3.0, 6.17, 39.05], [1.0, 3.9, 38.66], [1.0, 7.24, 38.4], [3.0, 2.54, 36.23], [3.0, 5.99, 35.94], [1.0, 3.7, 35.69], [1.0, 4.75, 33.59], [3.0, 2.4, 33.23], [3.0, 5.73, 32.87], [1.02, 0.93, 30.7], [1.02, 4.38, 30.47], [3.03, 2.13, 30.3], [3.09, 3.16, 28.22], [1.03, 0.74, 27.65], [1.12, 4.03, 27.3], [1.0, 0.49, 39.05], [3.0, 9.59, 38.66], [3.0, 1.55, 38.4], [1.0, 8.23, 36.23], [1.0, 0.3, 35.94], [3.0, 9.39, 35.69], [3.0, 10.43, 33.59], [1.0, 8.09, 33.23], [1.0, 0.04, 32.87], [2.96, 6.62, 30.7], [2.95, 10.06, 30.48], [0.94, 7.82, 30.3], [0.87, 8.84, 28.22], [2.93, 6.43, 27.64], [2.83, 9.71, 27.3]], "relaxed_positions_A": [[3.99, 10.95, 7.61], [1.99, 3.94, 7.03], [2.0, 2.82, 9.12], [4.0, 1.53, 9.16], [0.0, 11.36, 11.21], [2.0, 4.11, 11.16], [2.0, 2.84, 13.17], [0.0, 1.55, 13.17], [0.0, 0.0, 15.17], [2.0, 4.14, 15.17], [2.0, 2.84, 17.17], [0.0, 1.55, 17.17], [0.0, 0.0, 19.17], [2.0, 4.14, 19.17], [2.02, 2.84, 21.17], [0.02, 1.54, 21.2], [3.98, 0.03, 23.25], [2.0, 4.17, 23.14], [1.72, 2.85, 25.07], [3.73, 1.51, 25.3], [3.99, 5.27, 7.61], [1.99, 9.63, 7.03], [2.0, 8.51, 9.12], [4.0, 7.22, 9.16], [0.0, 5.67, 11.21], [2.0, 9.79, 11.16], [2.0, 8.53, 13.17], [0.0, 7.24, 13.17], [0.0, 5.69, 15.17], [2.0, 9.83, 15.17], [2.0, 8.53, 17.17], [0.0, 7.24, 17.17], [0.0, 5.69, 19.17], [2.0, 9.83, 19.17], [1.98, 8.53, 21.16], [3.98, 7.23, 21.2], [0.02, 5.72, 23.25], [2.0, 9.86, 23.14], [2.28, 8.54, 25.07], [0.26, 7.2, 25.31], [2.98, 5.62, 38.77], [0.98, 3.34, 38.38], [0.98, 6.68, 38.11], [2.99, 1.99, 35.94], [2.99, 5.44, 35.65], [0.99, 3.14, 35.4], [0.99, 4.19, 33.31], [2.98, 1.85, 32.95], [2.98, 5.17, 32.59], [1.02, 0.86, 30.7], [1.05, 4.23, 30.35], [3.03, 1.84, 29.98], [3.11, 3.34, 28.2], [1.04, 0.89, 27.73], [1.13, 4.19, 27.21], [0.98, -0.07, 38.77], [2.98, 9.03, 38.38], [2.98, 1.0, 38.11], [0.99, 7.67, 35.94], [0.99, -0.25, 35.65], [2.99, 8.83, 35.4], [2.99, 9.88, 33.31], [0.98, 7.54, 32.95], [0.98, -0.52, 32.59], [2.96, 6.55, 30.7], [2.93, 9.91, 30.35], [0.94, 7.53, 29.98], [0.86, 9.03, 28.21], [2.93, 6.58, 27.72], [2.84, 9.88, 27.21]], "largest_force_eV_per_A": 0.056}, "notes_on_the_results": {"known_limit": "Against measurements of liquid metals on crystals with a gap, this method's works of separation did worse than predicting no change. They are those of ideal, clean faces, and can be many times the measured ones, above all on diamond, SiC and nitrides. "}, "run_times": ["structure search with the learned potential PET-MAD and D3 (70 atoms): 268 s on 16 vCPUs (AMD EPYC).", "r²SCAN+rVV10 potentials and edges of a bulk crystal in our DFT code (4 atoms): 5 s on 16 vCPUs (AMD EPYC).", "HSE06 band edges of a bulk crystal in our DFT code (4 atoms): 7 s on 16 vCPUs (AMD EPYC).", "r²SCAN+rVV10 relaxation of a slab in our DFT code, 3 runs (30 to 70 atoms): 174 to 546 s each on 16 vCPUs (AMD EPYC).", "r²SCAN+rVV10 single point of a slab in our DFT code, 3 runs (30 to 70 atoms): 72 to 382 s each on 16 vCPUs (AMD EPYC).", "r²SCAN+rVV10 relaxation of a slab in our DFT code, 2 runs (40 atoms): 21 to 38 s each on 16 vCPUs (AMD EPYC).", "r²SCAN+rVV10 single point of a slab in our DFT code, 2 runs (40 atoms): 28 to 50 s each on 16 vCPUs (AMD EPYC)."]}